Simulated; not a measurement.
{"property": "nucleation of a metal on a surface: a small cluster, flat against heaped", "metal": "Rh", "atoms": 5, "substrate": "Ta(110)", "series": ["Rh clusters on Ta(110), by the number of atoms", "Clusters of 5 atoms on Ta(110), by the metal", "Clusters of 5 Rh atoms, by the substrate"], "slab": "The slab was cut from the bulk crystal, and its lowest 48 atoms are held. Its cell has 96 atoms.", "method": "Plane-wave PAW DFT, with a dipole correction, a 3×3 k-mesh and 0.15 eV of Gaussian smearing, from which the energies are extrapolated to none. r²SCAN+rVV10 (cutoff 450 eV) chose the structures. RPBE (420 eV) and PBEsol (420 eV) relaxed those again wherever they give a value, with no wider search. Each of these has its own lattice constant. In the DFT code each final energy had a search for lower electronic states with collinear spins, which doesn't try every magnetic order. There is no spin–orbit, zero-point or thermal term, and no vibrations were calculated. The free atom is in each method's lowest state, which needn't be the real atom's.", "search": "The learned potentials PET-MAD-S v1.6.0 and PET-OMat-S v1.0.0 (with D3) relaxed 216 random, grown and altered starts, and any that split or came within 4.3 Å of its periodic image was dropped. r²SCAN+rVV10 at 450 eV on a 2×2 k-mesh shifted off Γ began to relax 14 of their low structures, and went on with 5, of which 2 had the full settings. A potential also chose some of the relaxations' steps, but every structure here ends on DFT's own forces (at most 0.06 eV/Å, or 0.08 in the other relaxed methods).", "definitions": "A cluster is heaped if an atom sits on top of others, or stands over 1.2 Å above one and clearly further from the slab, so an upright one counts. Any other is called flat, and can be tilted, puckered or even three-dimensional. Either may be a saddle. One under which a bond of the slab has parted counts apart, as reacted. Reactions, alloying and defects weren't searched for. But for their difference, the energies are of the lower of flat and heaped, and a positive binding is a gain.", "known_errors": "This method missed our own marks against measurements. In r²SCAN+rVV10, dimers' binding on metals had a median error of 47% (0.09 eV; always guessing the measured median gives 34%), too strong in 6 of 14, with the right sign in 10 of 11 changes over 0.1 eV. Lone atoms' binding, nearly all on metals, had a median error of 26% (0.53 eV; always guessing the measured median gives 15%), too strong in 21 of 26, with the right sign in 48 of 62 changes over 0.1 eV. Whether the flat cluster of six is the lower gave the observed wetting in 50 of 59 pairs, and wrongly said 'wets' in 9 and 'does not wet' in 0, while guessing that metals alone are wetted gets 50. No nitride, silica or passivated face was among these. A search of twice the effort from another seed, on 25 random pairs of this sort, ended over 0.1 eV lower for 8 of 129 structures and as much higher for 1 (by at most 1.2 eV, or 11% of that one's binding against free atoms). It found 6 forms that the first hadn't, and missed 3. With a denser mesh (and a metal one layer thicker) or a wider sheet, the binding per atom of 12 clusters of four against free atoms moved by at most 0.09 eV (2%). Heaped less flat moved by at most 0.11 eV (10% of its mean size), but for one case whose new search missed the lowest heap, by 2.0 eV.", "energies_eV": {"heaped less flat, for the whole cluster (positive if flat is lower)": {"r²SCAN+rVV10": 3.53, "RPBE": 3.37, "PBEsol": 3.21}, "binding per atom, against lone adatoms": {"r²SCAN+rVV10": -0.06, "RPBE": -0.09, "PBEsol": 0.0}, "binding of the last atom, against a lone adatom": {"r²SCAN+rVV10": -0.06, "RPBE": -0.1, "PBEsol": 0.0}, "energy per atom over the bulk metal": {"r²SCAN+rVV10": -0.91, "RPBE": -1.08, "PBEsol": -0.73}, "binding per atom, against free atoms": {"r²SCAN+rVV10": 6.7, "RPBE": 6.07, "PBEsol": 7.41}, "binding against two clusters, of 3 and 2 atoms": {"r²SCAN+rVV10": 0.08, "RPBE": 0.03, "PBEsol": 0.15}}, "agreement_on_the_sign": {"heaped less flat, for the whole cluster (positive if flat is lower)": "all 3 methods agree", "binding per atom, against lone adatoms": "too close to tell, as a value is within 0.04 eV of zero"}, "structures_in_r²SCAN+rVV10": {"surface_cell_ang": [[11.41, -8.07], [7.61, 10.76]], "flat": {"shape": "a line", "raised_atoms": 0, "distances_between_neighbours_ang": [2.85, 2.86, 2.9, 2.9], "each_atom's_nearest_in_the_slab_ang": ["Ta 2.46, Ta 2.47", "Ta 2.46, Ta 2.48", "Ta 2.47, Ta 2.47", "Ta 2.47, Ta 2.47", "Ta 2.45, Ta 2.47"], "heights_over_the_clean_slab's_highest_atom_but_H_ang": [1.82, 1.85, 1.85, 1.85, 1.82], "largest_move_of_a_slab_atom_but_H_ang": 0.1, "bader_charge_e": -4.23, "atoms'_Hirshfeld_moments_muB": [0.0, 0.0, 0.0, 0.0, 0.0], "moment_of_the_cell_muB": 0.0, "work_function_eV": 4.54, "binding_within_the_cluster_lifted_off_and_frozen_eV": 5.4, "binding_of_that_frozen_cluster_to_the_slab_eV": 28.1, "distance_to_its_periodic_image_ang": 7.9, "atoms_from_its_middle_ang": ["Rh -1.88 5.44 -0.02", "Rh -0.95 2.69 0.01", "Rh -0.01 0.00 0.01", "Rh 0.95 -2.69 0.01", "Rh 1.89 -5.44 -0.02"], "nearest_slab_atoms_ang": ["Ta 0.92 -6.76 -1.84", "Ta -0.96 6.80 -1.84", "Ta -1.94 1.34 -1.79", "Ta -0.99 -1.37 -1.79", "Ta -0.02 -4.07 -1.79", "Ta 1.91 -1.30 -1.79", "Ta -2.90 4.05 -1.79", "Ta 0.95 1.40 -1.78", "Ta 2.86 -4.01 -1.79", "Ta -0.02 4.11 -1.79", "Ta 3.77 -6.71 -1.74", "Ta -3.81 6.75 -1.75"]}, "heaped": {"shape": "three-dimensional", "raised_atoms": 1, "distances_between_neighbours_ang": [2.54, 2.54, 2.68, 2.68, 2.78, 2.78, 2.79, 2.79], "each_atom's_nearest_in_the_slab_ang": ["Ta 2.44, Ta 2.52", "Ta 2.50, Ta 2.50, Ta 2.70", "Ta 3.42", "Ta 2.50, Ta 2.50, Ta 2.70", "Ta 2.44, Ta 2.52"], "heights_over_the_clean_slab's_highest_atom_but_H_ang": [1.81, 1.83, 3.53, 1.84, 1.81], "largest_move_of_a_slab_atom_but_H_ang": 0.16, "bader_charge_e": -3.16, "atoms'_Hirshfeld_moments_muB": [0.0, 0.0, 0.0, 0.0, 0.0], "moment_of_the_cell_muB": 0.0, "work_function_eV": 4.66, "binding_within_the_cluster_lifted_off_and_frozen_eV": 11.19, "binding_of_that_frozen_cluster_to_the_slab_eV": 18.78, "distance_to_its_periodic_image_ang": 9.5, "atoms_from_its_middle_ang": ["Rh -1.07 -1.52 -0.36", "Rh 1.69 -1.20 -0.33", "Rh 0.00 0.00 1.37", "Rh -1.69 1.20 -0.33", "Rh 1.07 1.52 -0.36"], "nearest_slab_atoms_ang": ["Ta 1.99 2.82 -2.21", "Ta -1.99 -2.81 -2.21", "Ta 2.93 0.06 -2.10", "Ta -2.94 -0.05 -2.10", "Ta 0.92 -2.79 -2.10", "Ta -0.93 2.79 -2.10", "Ta 0.00 0.00 -2.05", "Ta 3.78 -2.68 -2.02", "Ta -3.79 2.68 -2.02"]}}, "lone_adatom": {"binding_against_the_free_atom_eV": {"r²SCAN+rVV10": 6.76, "RPBE": 6.16, "PBEsol": 7.41}, "in_r²SCAN+rVV10": {"each_atom's_nearest_in_the_slab_ang": ["Ta 2.45, Ta 2.45"], "heights_over_the_clean_slab's_highest_atom_but_H_ang": [1.76], "largest_move_of_a_slab_atom_but_H_ang": 0.08, "bader_charge_e": -0.99, "atoms'_Hirshfeld_moments_muB": [0.0], "moment_of_the_cell_muB": 0.0, "work_function_eV": 4.84}}, "free_atom's_unpaired_electrons": {"r²SCAN+rVV10": 3.0, "RPBE": 3.0, "PBEsol": 3.0}, "bulk_metal_cohesive_energy_eV": {"r²SCAN+rVV10": 5.79, "RPBE": 4.99, "PBEsol": 6.68}, "clean_slab_in_r²SCAN+rVV10": {"work_function_eV": 4.99}, "other_runs": "Those of the lone adatom, the clean slab and the other references are in this pair's record of two atoms, and each smaller cluster's in its own.", "run_times": ["search for a cluster's structures on the learned potential PET-MAD-S v1.6.0 (101 atoms): 385 s on 8 vCPUs (Intel Xeon).", "search for a cluster's structures on the learned potential PET-OMat-S v1.0.0 (101 atoms): 250 s on 8 vCPUs (Intel Xeon).", "relaxation of a cluster on the slab, with no result as it ran out of memory, 14 runs: 811 to 1,369 s each on 16 vCPUs (AMD EPYC).", "r²SCAN+rVV10 points of a first look at a cluster (first steps chosen on PET-MAD-S v1.6.0, corrected to them), in the DFT code, 6 runs (101 atoms): 521 to 631 s each on 32 vCPUs (AMD EPYC, Intel Xeon).", "r²SCAN+rVV10 points of a first look at a cluster (first steps chosen on PET-OMat-S v1.0.0, corrected to them), in the DFT code, 8 runs (101 atoms): 466 to 1,160 s each on 32 vCPUs (AMD EPYC, Intel Xeon).", "r²SCAN+rVV10 points that relax a cluster (first steps chosen on PET-MAD-S v1.6.0, corrected to them), in the DFT code, 3 runs (101 atoms): 766 to 1,334 s each on 8 vCPUs (AMD EPYC).", "r²SCAN+rVV10 points that relax a cluster (first steps chosen on PET-OMat-S v1.0.0, corrected to them), in the DFT code (101 atoms): 364 s on 8 vCPUs (AMD EPYC).", "r²SCAN+rVV10 points that relax a cluster (first steps chosen on PET-OMat-S v1.0.0, corrected to them), in the DFT code (101 atoms): 1,001 s on 16 vCPUs (AMD EPYC).", "r²SCAN+rVV10 points that relax a cluster, with the search for lower states (first steps chosen on PET-MAD-S v1.6.0, corrected to them), in the DFT code (101 atoms): 1,545 s on 32 vCPUs (AMD EPYC).", "r²SCAN+rVV10 points that relax a cluster, with the search for lower states (first steps chosen on PET-OMat-S v1.0.0, corrected to them), in the DFT code (101 atoms): 1,612 s on 32 vCPUs (AMD EPYC).", "RPBE points that relax a cluster, with the search for lower states (first steps chosen on PET-MAD-S v1.6.0, corrected to them), in the DFT code (101 atoms): 743 s on 32 vCPUs (Intel Xeon).", "PBEsol points that relax a cluster, with the search for lower states (first steps chosen on PET-MAD-S v1.6.0, corrected to them), in the DFT code (101 atoms): 495 s on 32 vCPUs (Intel Xeon).", "r²SCAN+rVV10 single points of a cluster lifted off its slab, with the search for lower states, in the DFT code, 2 runs (5 atoms): 371 to 4,969 s each on 8 vCPUs (AMD EPYC, Intel Xeon).", "RPBE points that relax a cluster, with the search for lower states (first steps chosen on PET-OMat-S v1.0.0, corrected to them), in the DFT code (101 atoms): 935 s on 32 vCPUs (Intel Xeon).", "PBEsol points that relax a cluster, with the search for lower states (first steps chosen on PET-OMat-S v1.0.0, corrected to them), in the DFT code (101 atoms): 885 s on 32 vCPUs (Intel Xeon)."]}